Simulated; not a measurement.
{"series": "Ordered monolayers: R–PO(OH)₂ → RPO₃* + H₂; bare TiN(100); 3.20 molecules per nm²", "what_changes": "the tail", "about": "These values are gathered from the members' own records, and the series may have further members that aren't given here. A pair of members is compared in the methods that have both. The methods disagree on it if two put it in opposite orders, each by more than any stated margin, and it's otherwise too close to tell if one is within that margin. Signs are counted likewise. A percentage is null where the mean size is within the margin. Agreement between methods doesn't show that they're right.", "quantities": [{"quantity": "the energy of the equation, per molecule, in eV", "methods_and_checks": ["Plane-wave PAW DFT in VASP 6.6.1, at 0 K with no vibrations. rev-vdW-DF2 relaxed the structures, and r²SCAN+rVV10, optB88-vdW and BEEF-vdW are single points on those. These calculations missed our marks against measured monolayers, as their changes of work function are off by 69 to 87%, mostly too negative, and their energies are unchecked. A second, harder search of 55 random layers found a packing over 0.1 eV lower for 3 of them, by up to 0.3 eV (16%). It moved their changes of work function, which depend strongly on the packing, by about 0.14 eV (12%) on average, and by up to 1.6 eV."], "members": [{"member": "R = butyl", "rev-vdW-DF2": -3.32, "r²SCAN+rVV10": -3.73, "optB88-vdW": -3.72, "BEEF-vdW": -3.02}, {"member": "R = phenyl", "rev-vdW-DF2": -3.34, "r²SCAN+rVV10": -3.76, "optB88-vdW": -3.71, "BEEF-vdW": -3.06}, {"member": "R = octyl", "rev-vdW-DF2": -3.58, "r²SCAN+rVV10": -3.97, "optB88-vdW": -4.1, "BEEF-vdW": -3.27}, {"member": "R = 1H,1H,2H,2H-perfluorodecyl", "rev-vdW-DF2": -3.74, "r²SCAN+rVV10": -4.27, "optB88-vdW": -4.44, "BEEF-vdW": -3.69}, {"member": "R = dodecyl", "rev-vdW-DF2": -3.9, "r²SCAN+rVV10": -4.3, "optB88-vdW": -4.55, "BEEF-vdW": -3.55}, {"member": "R = octadecyl", "rev-vdW-DF2": -4.42, "r²SCAN+rVV10": -4.82, "optB88-vdW": -5.28, "BEEF-vdW": -3.98}], "agreement": {"margin": 0.1, "all methods": {"on_each_member's_sign": {"agree": 6, "disagree": 0}, "on_each_pair's_order": {"agree": 13, "disagree": 1, "too_close_to_tell": 1}}, "r²SCAN+rVV10 against rev-vdW-DF2": {"on_each_member's_sign": {"agree": 6, "disagree": 0}, "on_each_pair's_order": {"agree": 13, "disagree": 0, "too_close_to_tell": 2}, "mean_difference": -0.425, "mean_absolute_difference_as_percent_of_the_mean_size": 11.4, "mean_absolute_difference_in_changes_between_members_as_percent_of_their_mean_size": 10.5}, "optB88-vdW against rev-vdW-DF2": {"on_each_member's_sign": {"agree": 6, "disagree": 0}, "on_each_pair's_order": {"agree": 14, "disagree": 0, "too_close_to_tell": 1}, "mean_difference": -0.583, "mean_absolute_difference_as_percent_of_the_mean_size": 15.7, "mean_absolute_difference_in_changes_between_members_as_percent_of_their_mean_size": 47.4}, "BEEF-vdW against rev-vdW-DF2": {"on_each_member's_sign": {"agree": 6, "disagree": 0}, "on_each_pair's_order": {"agree": 13, "disagree": 1, "too_close_to_tell": 1}, "mean_difference": 0.288, "mean_absolute_difference_as_percent_of_the_mean_size": 7.8, "mean_absolute_difference_in_changes_between_members_as_percent_of_their_mean_size": 29.6}}}, {"quantity": "the change of work function, in eV", "methods_and_checks": ["Plane-wave PAW DFT in VASP 6.6.1, at 0 K with no vibrations. rev-vdW-DF2 relaxed the structures, and r²SCAN+rVV10, optB88-vdW and BEEF-vdW are single points on those. These calculations missed our marks against measured monolayers, as their changes of work function are off by 69 to 87%, mostly too negative, and their energies are unchecked. A second, harder search of 55 random layers found a packing over 0.1 eV lower for 3 of them, by up to 0.3 eV (16%). It moved their changes of work function, which depend strongly on the packing, by about 0.14 eV (12%) on average, and by up to 1.6 eV."], "members": [{"member": "R = butyl", "rev-vdW-DF2": 0.82, "r²SCAN+rVV10": 1.04, "optB88-vdW": 0.88, "BEEF-vdW": 0.98}, {"member": "R = phenyl", "rev-vdW-DF2": 0.57, "r²SCAN+rVV10": 0.78, "optB88-vdW": 0.61, "BEEF-vdW": 0.74}, {"member": "R = octyl", "rev-vdW-DF2": 0.73, "r²SCAN+rVV10": 0.94, "optB88-vdW": 0.78, "BEEF-vdW": 0.9}, {"member": "R = 1H,1H,2H,2H-perfluorodecyl", "rev-vdW-DF2": 2.74, "r²SCAN+rVV10": 2.97, "optB88-vdW": 2.8, "BEEF-vdW": 2.93}, {"member": "R = dodecyl", "rev-vdW-DF2": 0.71, "r²SCAN+rVV10": 0.91, "optB88-vdW": 0.76, "BEEF-vdW": 0.88}, {"member": "R = octadecyl", "rev-vdW-DF2": 0.71, "r²SCAN+rVV10": 0.91, "optB88-vdW": 0.76, "BEEF-vdW": 0.88}], "agreement": {"margin": 0.3, "all methods": {"on_each_member's_sign": {"agree": 6, "disagree": 0}, "on_each_pair's_order": {"agree": 5, "disagree": 0, "too_close_to_tell": 10}}, "r²SCAN+rVV10 against rev-vdW-DF2": {"on_each_member's_sign": {"agree": 6, "disagree": 0}, "on_each_pair's_order": {"agree": 5, "disagree": 0, "too_close_to_tell": 10}, "mean_difference": 0.212, "mean_absolute_difference_as_percent_of_the_mean_size": 20.2, "mean_absolute_difference_in_changes_between_members_as_percent_of_their_mean_size": 1.9}, "optB88-vdW against rev-vdW-DF2": {"on_each_member's_sign": {"agree": 6, "disagree": 0}, "on_each_pair's_order": {"agree": 5, "disagree": 0, "too_close_to_tell": 10}, "mean_difference": 0.0517, "mean_absolute_difference_as_percent_of_the_mean_size": 4.9, "mean_absolute_difference_in_changes_between_members_as_percent_of_their_mean_size": 1.2}, "BEEF-vdW against rev-vdW-DF2": {"on_each_member's_sign": {"agree": 6, "disagree": 0}, "on_each_pair's_order": {"agree": 5, "disagree": 0, "too_close_to_tell": 10}, "mean_difference": 0.172, "mean_absolute_difference_as_percent_of_the_mean_size": 16.4, "mean_absolute_difference_in_changes_between_members_as_percent_of_their_mean_size": 1.3}}}]}